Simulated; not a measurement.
{"property": "segregation of a dopant, solute or vacancy to a planar fault", "host": "Ge", "host_structure": "hexagonal-diamond", "fault": "I3 (T2) stacking fault on (0 0 0 1)", "guest": "Si on a site of Ge, neutral", "series": ["Guests on sites of Ge at the I3 (T2) stacking fault on (0 0 0 1) in hexagonal-diamond Ge"], "definition": "A segregation energy is that of the cell with the guest at a site, less that with it at the reference, 11.9 Å from the fault's middle. A negative one means that the fault binds the guest. The record is for this charge alone, which needn't be the stable one.", "method": "r²SCAN in VASP 6.6.1, with plane waves and PAW, in a fixed periodic cell of 192 sites, in which the faults lie 26 Å apart and the guest 13.9 Å from its images. The learned potential PET-MAD, which knows no charge, relaxed 24 starts, with the guest or its neighbours pushed off each site. r²SCAN relaxed every atom, from each ideal site, shaken and without symmetry. It took the PAW files Ge and Si, and our own optimiser moved the atoms. Any Bader charges are critic2's, on VASP's grid, and any moments are within the PAW spheres. The plane waves had a cutoff of 350 eV, with Gaussian smearing of 0.01 eV, and energies are taken to zero width. The k-mesh was 2×2×1, shifted off Γ. Each final structure was run with and without spin, unless it had closed shells and a gap of over 0.4 eV, and the lower state kept. HSE06 and PBEsol repeated the main sites as single points on r²SCAN's structures, at 350 and 350 eV. The structures were scaled by 1.004 for PBEsol, which brings the pure host to that functional's own volume. HSE06 began from r²SCAN's spin, at the one k-point (¼, ¼, ¼) and with a coarser grid for the orbitals, and its energies add r²SCAN's change from those to its own mesh and grid. There is no spin–orbit coupling, and no vibration or temperature. Neighbours are listed out to 2.99 Å, or to 1.22 times the nearest one's distance if that is more. The clean fault's and the perfect crystal's values are from smaller cells, with their own meshes and cutoffs.", "known_errors": "No segregation energy has been checked against a measurement. Wider or longer cells moved ten guests' energies by 0.003 eV (3%) on average, and at most by 0.019. A search with about three times the starts, and harder shakes, changed one of 32 cases drawn at random by over 0.01 eV: an interstitial H, by 0.08. None of those guests had a lone pair. Any checks and tests that are quoted were made in another program, our DFT code, on like cells. On 33 cases in semiconductors, the two programs' segregation energies differed on average by 0.005 eV (2%) in r²SCAN and 0.004 (2%) in HSE06, and at most by 0.04 of 1.5 eV.", "segregation_energy_on_the_site_nearest_the_fault's_middle_eV": {"r2SCAN": 0.007, "HSE06": 0.007, "PBEsol": 0.009}, "agreement": "Every method is within 0.01 of zero.", "lowest_site_near_the_fault": {"height_ang": -2.07, "segregation_energy_eV": {"r2SCAN": -0.01, "HSE06": -0.01, "PBEsol": -0.009}}, "sites": [{"height_ang": -1.24, "segregation_energy_eV": {"r2SCAN": 0.007, "HSE06": 0.007, "PBEsol": 0.009}, "r2SCAN": {"without_the_guest": {"stacking": "hexagonal", "neighbours_ang": "3 Ge at 2.453, 1 Ge at 2.477"}, "neighbours_ang": "3 Ge at 2.412, 1 Ge at 2.437", "move_off_the_site_ang": 0.0, "bader_charge_e": 0.3, "gap_on_a_mesh_that_misses_the_band_edges_eV": 0.71}}, {"height_ang": -2.07, "segregation_energy_eV": {"r2SCAN": -0.01, "HSE06": -0.01, "PBEsol": -0.009}, "r2SCAN": {"without_the_guest": {"stacking": "cubic", "neighbours_ang": "4 Ge at 2.453"}, "neighbours_ang": "4 Ge at 2.412", "move_off_the_site_ang": 0.0, "bader_charge_e": 0.3, "gap_on_a_mesh_that_misses_the_band_edges_eV": 0.72}}, {"height_ang": -4.52, "segregation_energy_eV": {"r2SCAN": -0.01}, "r2SCAN": {"without_the_guest": {"stacking": "cubic", "neighbours_ang": "4 Ge at 2.453"}, "neighbours_ang": "4 Ge at 2.412", "move_off_the_site_ang": 0.0, "bader_charge_e": 0.3, "gap_on_a_mesh_that_misses_the_band_edges_eV": 0.72}}, {"height_ang": -5.35, "segregation_energy_eV": {"r2SCAN": 0.005}, "r2SCAN": {"without_the_guest": {"stacking": "hexagonal", "neighbours_ang": "3 Ge at 2.453, 1 Ge at 2.474"}, "neighbours_ang": "3 Ge at 2.411, 1 Ge at 2.433", "move_off_the_site_ang": 0.0, "bader_charge_e": 0.3, "gap_on_a_mesh_that_misses_the_band_edges_eV": 0.72}}, {"height_ang": -11.12, "segregation_energy_eV": {"r2SCAN": 0.0}, "r2SCAN": {"without_the_guest": {"stacking": "hexagonal", "neighbours_ang": "3 Ge at 2.454, 1 Ge at 2.472"}, "neighbours_ang": "3 Ge at 2.412, 1 Ge at 2.431", "move_off_the_site_ang": 0.0, "bader_charge_e": 0.3, "gap_on_a_mesh_that_misses_the_band_edges_eV": 0.72}}, {"height_ang": 11.95, "role": "the reference", "stands_at_eV": 0.0, "r2SCAN": {"without_the_guest": {"stacking": "hexagonal", "neighbours_ang": "3 Ge at 2.454, 1 Ge at 2.472"}, "neighbours_ang": "3 Ge at 2.412, 1 Ge at 2.432", "move_off_the_site_ang": 0.0, "bader_charge_e": 0.3, "gap_on_a_mesh_that_misses_the_band_edges_eV": 0.73}}], "change_in_the_fault's_energy_for_each_percent_of_those_sites_mJ_per_m2": {"about": "It's an estimate for dilute guests spread at random, with no segregation. One part sums the energies on the 8 atomic planes of Ge nearest the fault, and is uncertain by about 0.5, from the reference alone. The other is from the fault's own stress, as each per cent changes the lattice by −0.047%, taken as alike along all axes.", "r2SCAN": 0.3, "its_parts": {"from_the_sites": -0.2, "from_the_lattice": 0.4}}, "relaxation_volume_at_the_reference_from_the_cell's_pressure_r2SCAN_ang3": -3.2, "clean_fault_r2SCAN": {"energy_mJ_per_m2": -93.2, "expansion_along_the_normal_ang": -0.052, "volume_for_each_site_ang3": 22.84}, "perfect_crystal_r2SCAN": {"space_group": "P6_3/mmc (194)", "unstrained_cell_to_which_the_indices_refer": {"a_ang": 4.0, "b_ang": 4.0, "c_ang": 6.608, "alpha": 90.0, "beta": 90.0, "gamma": 120.0}, "bulk_modulus_at_fixed_shape_and_sites_GPa": 74, "unstrained_gap_on_its_own_denser_mesh_eV": 0.1}, "structures_r2SCAN": {"about": "The atoms are those nearest the guest, in Å from it, with z along the fault's normal.", "cell_ang": [[11.999, -6.927, 0.0], [0.0, 13.855, 0.0], [0.0, 0.0, 26.379]], "at_a_height_of_-1.24_ang": ["Si 0.000 0.000 0.000", "Ge -1.966 -1.135 -0.813", "Ge 0.001 2.271 -0.812", "Ge 1.967 -1.135 -0.812", "Ge 0.000 0.001 2.437", "Ge 1.996 3.454 0.002", "Ge 3.989 0.001 0.002", "Ge -1.993 -3.455 0.002", "Ge 1.994 -3.455 0.002", "Ge -3.989 0.001 0.002", "Ge -1.995 3.455 0.002", "Ge 0.000 2.303 -3.269", "Ge 1.994 -1.152 -3.269", "Ge -1.995 -1.152 -3.270", "Ge -1.993 -1.150 3.297", "Ge 1.996 -1.150 3.298", "Ge 0.001 2.304 3.298"], "at_the_reference": ["Si 0.000 0.000 0.000", "Ge 1.966 1.135 -0.814", "Ge -0.001 -2.271 -0.814", "Ge -1.968 1.135 -0.814", "Ge 0.000 0.000 2.432", "Ge 1.993 3.455 0.004", "Ge 3.989 -0.001 0.005", "Ge -1.996 -3.454 0.004", "Ge 1.995 -3.454 0.004", "Ge -3.989 -0.001 0.004", "Ge -1.994 3.455 0.004", "Ge 1.993 1.151 -3.290", "Ge -0.001 -2.303 -3.290", "Ge -1.995 1.151 -3.290", "Ge 1.993 1.150 3.297", "Ge -0.001 -2.303 3.297", "Ge -1.995 1.151 3.297", "Ge 0.000 0.000 -4.135"]}, "run_times": ["r²SCAN relaxation of the perfect crystal, in VASP (4 atoms): 275 s on 16 vCPUs (AMD EPYC).", "r²SCAN relaxation of a fault, with single points of it and of the perfect crystal, in VASP (16 atoms): 257 s on 32 vCPUs (AMD EPYC).", "a search of a guest's sites and forms on the learned potential PET-MAD (192 atoms): 87 s on 16 vCPUs (AMD EPYC).", "r²SCAN runs of the wide cell without a guest, in VASP, 2 runs (192 atoms): 648 to 2,757 s each on 32 vCPUs (AMD EPYC).", "r²SCAN relaxation and single point of a guest at one site, in VASP, 6 runs (192 atoms): 1,219 to 2,097 s each on 32 vCPUs (AMD EPYC).", "HSE06 single points on r²SCAN's structures, in VASP, 3 runs (192 atoms): 2,177 to 2,332 s each on 32 vCPUs (AMD EPYC, Intel Xeon).", "PBEsol search for the perfect crystal's volume, in VASP (4 atoms): 21 s on 16 vCPUs (AMD EPYC).", "PBEsol single points on r²SCAN's structures, in VASP, 3 runs (192 atoms): 171 to 934 s each on 32 vCPUs (AMD EPYC, Intel Xeon)."]}